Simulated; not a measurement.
{"material": "F-43m BAs(111)B on P4₂/mnm TiO₂(110)", "family": "junctions of semiconductors and insulators", "design": {"substrate": "TiO2", "film": "BAs", "fit": 1}, "method": "One abrupt interface between two stoichiometric slabs in vacuum, at 0 K, with the film strained to the substrate. Indices are on the axes of each space group's standard setting. Each crystal was relaxed beforehand in r²SCAN+rVV10 in VASP. The learned potential PET-MAD ranked its faces and endings, and with D3 chose the arrangement, and but for magnetic metals and some other magnets set the film's thinning and inner displacements and each slab's far face, which DFT holds as they are. r²SCAN+rVV10 in our DFT code (PAW, 480 eV, dipole correction) relaxed up to 6 Å on each side of the interface, and the same atoms of each slab alone, for up to three pairs of endings. The values are those of the pair with the highest work of separation less the cost of its two cuts, which is the potential's less what the bare slabs gain in DFT. Band edges are those of the unstrained bulk crystals in HSE06, plus any spin–orbit shift from r²SCAN in VASP, lined up by the atoms' potentials in each slab's middle, and followed to the interface along any field there.", "check_against_measurements": {"summary": "The valence offsets were compared with published measurements on 103 pairs, whatever face was measured, and the conduction offsets on 40, many of them derived from measured gaps. They were 0.91 and 0.93 eV off (root mean square). Half of the valence offsets were within 0.38 eV, but 19 missed by over 1 eV, and the worst by 3.9 eV. Sorted afterwards, those with a face that is said to be made neutral by a partly filled plane, or with a warning of a field, did no better than predicting no change, and those with a gap of over 6 eV were about 1.2 eV off. The work and the dipole are unchecked. About a fifth of the library was added after this comparison: most of its magnets, ordered alloys and semimetals, every crystal of over 24 atoms, and those with Pr, Nd or a noble gas.", "properties": {"valence offset": {"bar": "missed, with a mean error in a change of 0.92 eV, against a bar of 0.35 and 1.76 for predicting no change", "least_change_taken_as_resolved": "0.95 eV"}, "conduction offset": {"bar": "missed, with a mean error in a change of 0.70 eV, against a bar of 0.35 and 1.42 for predicting no change", "least_change_taken_as_resolved": "0.95 eV"}}}, "known_limit": "Our DFT code often warns that a k-mesh, which is shifted off Γ, lacks the crystal's symmetry. For 107 bulk crystals with that warning, the HSE06 gaps were within 0.1 eV of VASP's. Its effect on the slabs is untested.", "warnings": ["Nothing tests how far the two crystals would react in time, or whether this interface could be grown. Other faces, endings or oxygen contents can give very different values."], "caution": "Some of these results are doubtful; see the notes after them.", "substrate": {"formula": "TiO2", "space_group": "P4_2/mnm", "lattice_lengths_A": [4.587, 4.587, 2.957], "face": "(110)", "cells_in_the_ending": 1, "outer_planes_before_relaxing": "O, Ti₂O₂ at 1.3 Å, O at 2.5 Å", "on_the_relaxed_bare_face": "each element's outermost atom lies at a depth of 0.0 Å for O and 1.1 Å for Ti", "hse06_gap_eV": 3.37, "r2scan_rvv10_gap_without_spin_orbit_coupling_eV": 2.21, "spin_orbit_coupling_included": false, "bare_ionisation_energy_eV": 8.06, "bare_electron_affinity_eV": 4.69}, "film": {"formula": "BAs", "space_group": "F-43m", "lattice_lengths_A": [4.78, 4.78, 4.78], "face": "(111)B", "cells_in_the_ending": 4, "outer_planes_before_relaxing": "B, As₄ at 2.1 Å, B₄ at 2.8 Å", "on_the_relaxed_bare_face": "each element's outermost atom lies at a depth of 0.0 Å for B and 0.5 Å for As", "note": "The lattice lengths are the unstrained crystal's, and the bare levels the strained film's.", "hse06_gap_eV": 1.75, "r2scan_rvv10_gap_without_spin_orbit_coupling_eV": 1.34, "spin_orbit_coupling_included": true, "bare_ionisation_energy_eV": 5.19, "bare_electron_affinity_eV": 3.44}, "fit": "8 cells of BAs(111)B on 4 of TiO₂(110), with [10-1] along [1-10], in 76.7 Å² and 272 atoms; the film is strained by +1.0% and −4.0% in the plane and +0.5% along its normal", "values": {"valence_offset_eV": 3.13, "conduction_offset_eV": 1.51, "work_of_separation_J_per_m2": 1.14, "shortest_distance_across_A": 1.46, "interface_dipole_eV": 0.25, "alignment": "staggered (type II), with the lower conduction edge in TiO₂ and the higher valence edge in BAs"}, "standard_errors": {"valence_offset_eV": 0.2, "conduction_offset_eV": 0.2, "interface_dipole_eV": 0.2}, "definitions": {"valence_offset_eV": "The film's valence edge less the substrate's.", "conduction_offset_eV": "The film's conduction edge less the substrate's.", "work_of_separation_J_per_m2": "The energy to part the interface into two relaxed slabs, with the film still strained.", "shortest_distance_across_A": "The shortest distance between an atom of the substrate and one of the film.", "interface_dipole_eV": "How far joining raises the film's levels against the substrate's, from where a common vacuum level puts them.", "standard_errors": "Rough allowances for tied endings, a field in a slab, charge in r²SCAN's bands or a semimetal's gap on the k-mesh. They aren't statistical, and leave out the method's own error."}, "search": ["the learned potential PET-MAD, with D3's dispersion, relaxed 32 placings of 2 pairs of endings, and has a work of separation of 1.63 J/m² for this one", "TiO₂ ends, before relaxing and in one cell of its face, in O, Ti₂O₂ at 1.3 Å, O at 2.5 Å", "BAs(111)B is made neutral by a partly filled outer plane, and ends, before relaxing and in 4 cells of its face, in B, As₄ at 2.1 Å, B₄ at 2.8 Å"], "other_endings": ["in the same DFT with BAs ending in As₃, B₄ at 0.7 Å, As₄ at 2.8 Å, which ranks 0.49 J/m² behind: valence offset +3.14 eV, conduction offset +1.52 eV, dipole +0.95 eV and work of separation 0.50 J/m², with a bare ionisation energy of 5.88 eV for BAs and As–O nearest across (its joined cell's furthest atom, of B, moved 0.94 Å; less sure, for a field in a slab, charge in r²SCAN's own bands and states deep in a bare slab's gap)"], "bonding": "shortest distance across 1.46 Å (B–O, the film's atom first); contacts within 1.17 times their covalent radii and 0.7 Å of both atoms' shortest: B–O 7.8 per nm² at 1.46–1.48 Å, As–Ti 2.6 per nm² at 2.94 Å", "structure": {"cell_A": [[0.0, 6.488, 0.0], [-11.83, 0.0, 0.0], [0.0, 0.0, 53.76]], "symbols": "O Ti Ti O O O O Ti Ti O O O O Ti Ti O O O O Ti Ti O O O O Ti Ti O O O O Ti Ti O O O O Ti Ti O O O O Ti Ti O O O O Ti Ti O O O O Ti Ti O O O O Ti Ti O O O O Ti Ti O O O O Ti Ti O O O O Ti Ti O O O O Ti Ti O O O O Ti Ti O O O O Ti Ti O O O O Ti Ti O O O O Ti Ti O O O O Ti Ti O O O O Ti Ti O O O O Ti Ti O O O O Ti Ti O O O O Ti Ti O O O B B B As As As As B B B B As As As As B B B B As As As As B B B B As As As As B B B B As As As As B B B B As As As As B B B B As As As As B B B B As As As As B B B B As As As As B B B B As As As As B B B B As As As As B B B B As As As As B B B B As As As As B B B B As As As As B B B B As As As As B B B B As As As As B", "substrate_atoms": 144, "positions_from_the_learned_potential_A": [[-8.86, 6.48, 6.66], [-8.87, 3.24, 8.12], [-7.38, 0.0, 7.72], [-7.39, 2.03, 7.79], [-7.39, 4.46, 7.79], [-8.87, 0.0, 9.2], [-8.87, 3.24, 9.91], [-8.86, 6.49, 11.05], [-7.39, 3.24, 11.27], [-7.39, 5.19, 11.16], [-7.39, 1.3, 11.16], [-8.87, 3.24, 12.45], [-8.87, 0.0, 13.15], [-8.87, 3.24, 14.42], [-7.39, 0.0, 14.42], [-7.39, 1.97, 14.42], [-7.39, 4.51, 14.42], [-8.87, 0.0, 15.69], [-8.87, 3.24, 16.39], [-8.87, 0.0, 17.66], [-7.39, 3.24, 17.66], [-7.39, 5.22, 17.66], [-7.39, 1.27, 17.66], [-8.87, 3.24, 18.93], [-8.87, 0.0, 19.64], [-8.9, 3.27, 20.87], [-7.39, 6.48, 20.84], [-7.39, 1.97, 21.11], [-7.39, 4.53, 20.93], [-8.9, 6.41, 22.21], [-9.03, 3.29, 22.82], [-8.94, 6.44, 24.02], [-7.4, 2.9, 23.59], [-7.4, 5.34, 24.61], [-7.39, 1.16, 24.08], [-8.54, 3.4, 25.18], [-5.9, 6.48, 6.66], [-5.91, 3.24, 8.12], [-4.42, 0.0, 7.72], [-4.43, 2.03, 7.79], [-4.43, 4.46, 7.79], [-5.91, 0.0, 9.2], [-5.91, 3.24, 9.91], [-5.9, 6.49, 11.05], [-4.44, 3.24, 11.27], [-4.44, 5.19, 11.16], [-4.44, 1.3, 11.16], [-5.91, 3.24, 12.45], [-5.91, 0.0, 13.15], [-5.91, 3.24, 14.42], [-4.44, 0.0, 14.42], [-4.44, 1.97, 14.42], [-4.44, 4.51, 14.42], [-5.91, 0.0, 15.69], [-5.91, 3.24, 16.39], [-5.91, 0.0, 17.66], [-4.44, 3.24, 17.66], [-4.44, 5.22, 17.66], [-4.44, 1.27, 17.66], [-5.91, 3.24, 18.93], [-5.91, 0.0, 19.64], [-5.89, 3.27, 20.87], [-4.44, 0.01, 20.83], [-4.46, 1.95, 20.85], [-4.42, 4.54, 20.85], [-5.88, 6.41, 22.22], [-5.77, 3.3, 22.83], [-5.84, 6.44, 24.04], [-4.44, 3.24, 24.49], [-4.35, 5.21, 24.35], [-4.52, 1.27, 24.35], [-6.27, 3.4, 25.21], [-2.95, 6.48, 6.66], [-2.95, 3.24, 8.12], [-1.46, 0.0, 7.72], [-1.47, 2.03, 7.79], [-1.47, 4.46, 7.79], [-2.96, 0.0, 9.2], [-2.96, 3.24, 9.91], [-2.95, 6.49, 11.05], [-1.48, 3.24, 11.27], [-1.48, 5.19, 11.16], [-1.48, 1.3, 11.16], [-2.96, 3.24, 12.45], [-2.96, 0.0, 13.15], [-2.96, 3.24, 14.42], [-1.48, 0.0, 14.42], [-1.48, 1.97, 14.42], [-1.48, 4.51, 14.42], [-2.96, 0.0, 15.69], [-2.96, 3.24, 16.39], [-2.96, 0.0, 17.66], [-1.48, 3.24, 17.66], [-1.48, 5.22, 17.66], [-1.48, 1.27, 17.66], [-2.96, 3.24, 18.93], [-2.96, 0.0, 19.64], [-2.99, 3.24, 20.87], [-1.48, 0.03, 20.85], [-1.48, 1.95, 20.93], [-1.48, 4.52, 21.11], [-2.99, 0.08, 22.21], [-3.11, 3.18, 22.81], [-3.03, 0.03, 24.03], [-1.49, 3.57, 23.59], [-1.48, 5.31, 24.07], [-1.48, 1.12, 24.63], [-2.62, 3.08, 25.17], [-11.82, 6.48, 6.66], [-11.83, 3.24, 8.12], [-10.33, 0.0, 7.72], [-10.35, 2.03, 7.79], [-10.34, 4.46, 7.79], [-11.83, 0.0, 9.2], [-11.83, 3.24, 9.91], [-11.82, 6.49, 11.05], [-10.35, 3.24, 11.27], [-10.35, 5.19, 11.16], [-10.35, 1.3, 11.16], [0.0, 3.24, 12.45], [0.0, 0.0, 13.15], [0.0, 3.24, 14.42], [-10.35, 0.0, 14.42], [-10.35, 1.97, 14.42], [-10.35, 4.51, 14.42], [0.0, 0.0, 15.69], [0.0, 3.24, 16.39], [0.0, 0.0, 17.66], [-10.35, 3.24, 17.66], [-10.35, 5.22, 17.66], [-10.35, 1.27, 17.66], [0.0, 3.24, 18.93], [0.0, 0.0, 19.64], [-11.8, 3.24, 20.87], [-10.36, 0.02, 20.83], [-10.33, 1.95, 20.85], [-10.37, 4.54, 20.86], [-11.8, 0.08, 22.23], [-11.68, 3.17, 22.83], [-11.76, 0.04, 24.05], [-10.36, 3.23, 24.49], [-10.43, 5.21, 24.35], [-10.27, 1.27, 24.35], [-0.35, 3.08, 25.2], [-0.74, 0.08, 47.08], [-3.59, 1.63, 47.1], [-0.74, 3.19, 47.08], [-2.7, 3.41, 46.91], [-11.39, 1.63, 46.95], [-2.7, 6.35, 46.91], [-11.52, 4.88, 46.87], [-11.52, 1.63, 44.78], [-2.65, 3.27, 44.78], [-11.51, 4.88, 44.72], [-2.65, 6.49, 44.78], [-1.64, 4.88, 44.06], [-4.59, 0.0, 44.06], [-1.64, 1.63, 44.08], [-4.59, 3.26, 44.07], [-4.59, 0.01, 42.01], [-1.63, 4.87, 42.01], [-4.59, 3.25, 42.01], [-1.63, 1.63, 42.01], [-0.63, 0.01, 41.31], [-3.59, 1.63, 41.31], [-0.63, 3.25, 41.31], [-3.59, 4.87, 41.31], [-3.6, 1.63, 39.24], [-0.65, 0.01, 39.24], [-3.6, 4.87, 39.24], [-0.65, 3.25, 39.24], [-11.47, 1.63, 38.53], [-2.6, 3.25, 38.53], [-11.47, 4.87, 38.53], [-2.6, 0.01, 38.53], [-2.62, 3.25, 36.46], [-11.49, 1.63, 36.46], [-2.62, 0.01, 36.46], [-11.49, 4.87, 36.46], [-4.57, 0.01, 35.76], [-1.61, 4.87, 35.76], [-4.57, 3.25, 35.76], [-1.61, 1.63, 35.76], [-1.63, 4.87, 33.69], [-10.5, 3.25, 33.69], [-1.63, 1.63, 33.69], [-10.5, 0.01, 33.69], [-3.59, 1.63, 32.99], [-0.63, 0.01, 32.99], [-3.59, 4.87, 32.99], [-0.63, 3.25, 32.99], [-0.62, 0.01, 30.92], [-3.58, 1.64, 30.93], [-0.61, 3.25, 30.93], [-3.58, 4.89, 30.94], [-2.57, 3.28, 30.25], [-11.42, 1.63, 30.22], [-2.57, 0.03, 30.2], [-11.43, 4.87, 30.2], [-11.4, 1.63, 28.15], [-2.56, 3.32, 28.21], [-11.42, 4.88, 28.13], [-2.58, 0.03, 28.12], [-1.54, 4.92, 27.43], [-10.39, 3.25, 27.4], [-1.54, 1.7, 27.56], [-10.44, 0.0, 27.35], [-1.5, 2.25, 25.57], [-6.65, 3.32, 47.08], [-9.51, 4.88, 47.1], [-6.65, 6.44, 47.08], [-8.62, 0.16, 46.91], [-5.48, 4.88, 46.95], [-8.62, 3.1, 46.91], [-5.61, 1.64, 46.87], [-5.6, 4.88, 44.78], [-8.57, 0.02, 44.78], [-5.6, 1.63, 44.72], [-8.57, 3.24, 44.78], [-7.55, 1.63, 44.06], [-10.51, 3.25, 44.06], [-7.56, 4.88, 44.08], [-10.51, 0.02, 44.07], [-10.5, 3.25, 42.01], [-7.55, 1.63, 42.01], [-10.5, 0.01, 42.01], [-7.55, 4.87, 42.01], [-6.54, 3.25, 41.31], [-9.5, 4.87, 41.31], [-6.54, 0.01, 41.31], [-9.5, 1.63, 41.31], [-9.52, 4.87, 39.24], [-6.56, 3.25, 39.24], [-9.52, 1.63, 39.24], [-6.56, 0.01, 39.24], [-5.56, 4.87, 38.53], [-8.51, 0.01, 38.53], [-5.56, 1.63, 38.53], [-8.51, 3.25, 38.53], [-8.53, 0.01, 36.46], [-5.58, 4.87, 36.46], [-8.53, 3.25, 36.46], [-5.58, 1.63, 36.46], [-10.49, 3.25, 35.76], [-7.53, 1.63, 35.76], [-10.49, 0.01, 35.76], [-7.53, 4.87, 35.76], [-7.55, 1.63, 33.69], [-4.59, 0.01, 33.69], [-7.55, 4.87, 33.69], [-4.59, 3.25, 33.69], [-9.5, 4.87, 32.99], [-6.54, 3.25, 32.99], [-9.5, 1.63, 32.99], [-6.54, 0.01, 32.99], [-6.53, 3.24, 30.93], [-9.5, 4.85, 30.93], [-6.53, 0.0, 30.92], [-9.49, 1.6, 30.94], [-8.49, 6.47, 30.2], [-5.51, 4.87, 30.22], [-8.48, 3.22, 30.24], [-5.52, 1.63, 30.2], [-5.48, 4.86, 28.15], [-8.5, 6.46, 28.12], [-5.51, 1.61, 28.12], [-8.48, 3.17, 28.21], [-7.46, 1.58, 27.43], [-4.52, 0.0, 27.34], [-7.45, 4.8, 27.55], [-4.47, 3.24, 27.4], [-7.41, 4.23, 25.57]], "relaxed_positions_A": [[-8.86, 6.48, 6.66], [-8.87, 3.24, 8.12], [-7.38, 0.0, 7.72], [-7.39, 2.03, 7.79], [-7.39, 4.46, 7.79], [-8.87, 0.0, 9.2], [-8.87, 3.24, 9.91], [-8.86, 6.49, 11.05], [-7.39, 3.24, 11.27], [-7.39, 5.19, 11.16], [-7.39, 1.3, 11.16], [-8.87, 3.24, 12.45], [-8.87, 0.0, 13.15], [-8.87, 3.24, 14.42], [-7.39, 0.0, 14.42], [-7.39, 1.97, 14.42], [-7.39, 4.51, 14.42], [-8.87, 0.0, 15.69], [-8.87, 3.24, 16.39], [-8.87, 0.0, 17.66], [-7.39, 3.24, 17.66], [-7.39, 5.22, 17.66], [-7.39, 1.27, 17.66], [-8.87, 3.24, 18.93], [-8.87, 0.0, 19.64], [-8.9, 3.26, 20.9], [-7.39, 6.46, 20.86], [-7.39, 1.96, 21.07], [-7.39, 4.52, 20.92], [-8.89, 6.41, 22.23], [-9.01, 3.3, 22.84], [-8.95, 6.45, 24.04], [-7.4, 2.92, 23.66], [-7.41, 5.34, 24.64], [-7.39, 1.16, 24.09], [-8.54, 3.39, 25.24], [-5.9, 6.48, 6.66], [-5.91, 3.24, 8.12], [-4.42, 0.0, 7.72], [-4.43, 2.03, 7.79], [-4.43, 4.46, 7.79], [-5.91, 0.0, 9.2], [-5.91, 3.24, 9.91], [-5.9, 6.49, 11.05], [-4.44, 3.24, 11.27], [-4.44, 5.19, 11.16], [-4.44, 1.3, 11.16], [-5.91, 3.24, 12.45], [-5.91, 0.0, 13.15], [-5.91, 3.24, 14.42], [-4.44, 0.0, 14.42], [-4.44, 1.97, 14.42], [-4.44, 4.51, 14.42], [-5.91, 0.0, 15.69], [-5.91, 3.24, 16.39], [-5.91, 0.0, 17.66], [-4.44, 3.24, 17.66], [-4.44, 5.22, 17.66], [-4.44, 1.27, 17.66], [-5.91, 3.24, 18.93], [-5.91, 0.0, 19.64], [-5.89, 3.25, 20.9], [-4.44, 0.0, 20.85], [-4.46, 1.95, 20.86], [-4.42, 4.53, 20.86], [-5.89, 6.4, 22.24], [-5.78, 3.3, 22.85], [-5.84, 6.45, 24.06], [-4.45, 3.24, 24.55], [-4.36, 5.19, 24.36], [-4.51, 1.3, 24.36], [-6.27, 3.4, 25.26], [-2.95, 6.48, 6.66], [-2.95, 3.24, 8.12], [-1.46, 0.0, 7.72], [-1.47, 2.03, 7.79], [-1.47, 4.46, 7.79], [-2.96, 0.0, 9.2], [-2.96, 3.24, 9.91], [-2.95, 6.49, 11.05], [-1.48, 3.24, 11.27], [-1.48, 5.19, 11.16], [-1.48, 1.3, 11.16], [-2.96, 3.24, 12.45], [-2.96, 0.0, 13.15], [-2.96, 3.24, 14.42], [-1.48, 0.0, 14.42], [-1.48, 1.97, 14.42], [-1.48, 4.51, 14.42], [-2.96, 0.0, 15.69], [-2.96, 3.24, 16.39], [-2.96, 0.0, 17.66], [-1.48, 3.24, 17.66], [-1.48, 5.22, 17.66], [-1.48, 1.27, 17.66], [-2.96, 3.24, 18.93], [-2.96, 0.0, 19.64], [-2.98, 3.24, 20.9], [-1.48, 0.03, 20.86], [-1.48, 1.96, 20.92], [-1.48, 4.52, 21.07], [-2.98, 0.08, 22.23], [-3.09, 3.19, 22.84], [-3.04, 0.03, 24.04], [-1.48, 3.57, 23.66], [-1.48, 5.32, 24.09], [-1.49, 1.14, 24.65], [-2.63, 3.1, 25.23], [-11.82, 6.48, 6.66], [-11.83, 3.24, 8.12], [-10.33, 0.0, 7.72], [-10.35, 2.03, 7.79], [-10.34, 4.46, 7.79], [-11.83, 0.0, 9.2], [-11.83, 3.24, 9.91], [-11.82, 6.49, 11.05], [-10.35, 3.24, 11.27], [-10.35, 5.19, 11.16], [-10.35, 1.3, 11.16], [0.0, 3.24, 12.45], [0.0, 0.0, 13.15], [0.0, 3.24, 14.42], [-10.35, 0.0, 14.42], [-10.35, 1.97, 14.42], [-10.35, 4.51, 14.42], [0.0, 0.0, 15.69], [0.0, 3.24, 16.39], [0.0, 0.0, 17.66], [-10.35, 3.24, 17.66], [-10.35, 5.22, 17.66], [-10.35, 1.27, 17.66], [0.0, 3.24, 18.93], [0.0, 0.0, 19.64], [-11.8, 3.24, 20.9], [-10.35, 0.01, 20.85], [-10.33, 1.95, 20.86], [-10.37, 4.53, 20.86], [-11.81, 0.08, 22.24], [-11.7, 3.19, 22.85], [-11.76, 0.04, 24.06], [-10.36, 3.24, 24.54], [-10.43, 5.19, 24.36], [-10.27, 1.3, 24.36], [-0.36, 3.08, 25.26], [-0.73, 0.07, 47.16], [-3.59, 1.63, 47.18], [-0.73, 3.19, 47.16], [-2.69, 3.4, 46.99], [-11.38, 1.63, 47.03], [-2.7, 6.34, 46.99], [-11.52, 4.88, 46.96], [-11.51, 1.63, 44.87], [-2.64, 3.26, 44.86], [-11.51, 4.87, 44.81], [-2.64, 6.48, 44.86], [-1.63, 4.87, 44.14], [-4.59, -0.0, 44.15], [-1.63, 1.63, 44.17], [-4.59, 3.26, 44.15], [-4.58, 0.0, 42.09], [-1.62, 4.87, 42.09], [-4.58, 3.25, 42.09], [-1.62, 1.62, 42.09], [-0.62, 0.0, 41.39], [-3.58, 1.62, 41.39], [-0.62, 3.25, 41.39], [-3.58, 4.87, 41.39], [-3.6, 1.62, 39.32], [-0.64, 0.0, 39.32], [-3.6, 4.87, 39.32], [-0.64, 3.25, 39.32], [-11.46, 1.62, 38.62], [-2.59, 3.25, 38.62], [-11.46, 4.87, 38.62], [-2.59, 0.0, 38.62], [-2.61, 3.25, 36.55], [-11.48, 1.62, 36.55], [-2.61, 0.0, 36.55], [-11.48, 4.87, 36.55], [-4.56, 0.0, 35.84], [-1.61, 4.87, 35.84], [-4.56, 3.25, 35.84], [-1.61, 1.62, 35.84], [-1.62, 4.87, 33.78], [-10.5, 3.25, 33.78], [-1.62, 1.62, 33.78], [-10.5, 0.0, 33.78], [-3.58, 1.62, 33.07], [-0.62, 0.0, 33.07], [-3.58, 4.87, 33.07], [-0.62, 3.25, 33.07], [-0.62, 0.0, 31.0], [-3.58, 1.63, 31.01], [-0.61, 3.25, 31.01], [-3.57, 4.88, 31.01], [-2.56, 3.26, 30.33], [-11.42, 1.62, 30.29], [-2.56, 0.01, 30.29], [-11.43, 4.86, 30.29], [-11.41, 1.62, 28.24], [-2.57, 3.31, 28.28], [-11.43, 4.88, 28.22], [-2.6, 0.03, 28.21], [-1.53, 4.91, 27.53], [-10.39, 3.25, 27.48], [-1.53, 1.68, 27.61], [-10.43, -0.01, 27.4], [-1.5, 2.25, 25.62], [-6.64, 3.31, 47.16], [-9.5, 4.87, 47.18], [-6.64, 6.43, 47.16], [-8.61, 0.16, 46.99], [-5.47, 4.87, 47.03], [-8.61, 3.1, 46.99], [-5.6, 1.63, 46.96], [-5.59, 4.87, 44.87], [-8.56, 0.02, 44.86], [-5.59, 1.63, 44.81], [-8.56, 3.24, 44.86], [-7.54, 1.63, 44.14], [-10.5, 3.24, 44.15], [-7.55, 4.87, 44.17], [-10.5, 0.01, 44.15], [-10.5, 3.25, 42.09], [-7.54, 1.62, 42.09], [-10.5, 0.0, 42.09], [-7.54, 4.87, 42.09], [-6.53, 3.25, 41.39], [-9.49, 4.87, 41.39], [-6.53, 0.0, 41.39], [-9.49, 1.62, 41.39], [-9.51, 4.87, 39.32], [-6.55, 3.25, 39.32], [-9.51, 1.62, 39.32], [-6.55, 0.0, 39.32], [-5.55, 4.87, 38.62], [-8.51, 0.0, 38.62], [-5.55, 1.62, 38.62], [-8.51, 3.25, 38.62], [-8.53, 0.0, 36.55], [-5.57, 4.87, 36.55], [-8.53, 3.25, 36.55], [-5.57, 1.62, 36.55], [-10.48, 3.25, 35.84], [-7.52, 1.62, 35.84], [-10.48, 0.0, 35.84], [-7.52, 4.87, 35.84], [-7.54, 1.62, 33.78], [-4.58, 0.0, 33.78], [-7.54, 4.87, 33.78], [-4.58, 3.25, 33.78], [-9.49, 4.87, 33.07], [-6.53, 3.25, 33.07], [-9.49, 1.62, 33.07], [-6.53, 0.0, 33.07], [-6.53, 3.24, 31.01], [-9.49, 4.86, 31.01], [-6.53, -0.0, 31.0], [-9.49, 1.6, 31.01], [-8.48, 6.48, 30.29], [-5.51, 4.87, 30.29], [-8.48, 3.23, 30.33], [-5.51, 1.63, 30.29], [-5.49, 4.86, 28.24], [-8.52, 6.46, 28.21], [-5.52, 1.61, 28.22], [-8.49, 3.18, 28.29], [-7.45, 1.58, 27.53], [-4.51, 0.01, 27.4], [-7.45, 4.81, 27.61], [-4.47, 3.24, 27.48], [-7.42, 4.23, 25.61]], "largest_force_eV_per_A": 0.031}, "notes_on_the_results": {"warnings": ["The slab of TiO₂ carries a field, by which its levels are put 0.36 eV lower at the interface than in its middle. The values are less sure for that.", "The slab of BAs carries a field, by which its levels are put 0.52 eV higher at the interface than in its middle. The values are less sure for that.", "Alone, the slab of BAs has states deep in its gap, as a face that isn't fully reconstructed does. Its bare levels, the dipole and the work may therefore be far from a real surface's, and so may the line-up where the crystals hardly bond.", "In r²SCAN's narrower gaps the two crystals' bands overlap, so charge that passes between them may make the offsets too small.", "Alone, the slab of BAs has rearranged, moving an atom of B by 2.3 Å. Its bare levels are that slab's, and the work is measured against it."]}, "run_times": ["structure search with the learned potential PET-MAD and D3 (272 atoms): 589 s on 16 vCPUs (Intel Xeon).", "r²SCAN+rVV10 potentials and edges of a bulk crystal in our DFT code, 2 runs (2 to 6 atoms): 4 s each on 16 vCPUs (AMD EPYC).", "HSE06 band edges of a bulk crystal in our DFT code, 2 runs (2 to 6 atoms): 6 to 8 s each on 16 vCPUs (AMD EPYC, Intel Xeon).", "r²SCAN+rVV10 relaxation of a slab in our DFT code, 5 runs (128 to 272 atoms): 179 to 2,185 s each on 16 vCPUs (AMD EPYC, Intel Xeon).", "r²SCAN+rVV10 single point of a slab in our DFT code, 5 runs (128 to 272 atoms): 74 to 379 s each on 16 vCPUs (AMD EPYC, Intel Xeon)."]}